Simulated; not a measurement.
{"property": "nucleation of a metal on a surface: a small cluster, flat against heaped", "metal": "Zn", "atoms": 6, "substrate": "α-cristobalite SiO₂(101) with 4.9 F per nm²", "series": ["Zn clusters on α-cristobalite SiO₂(101) with 4.9 F per nm², by the number of atoms", "Clusters of 6 atoms on α-cristobalite SiO₂(101) with 4.9 F per nm², by the metal", "Clusters of 6 Zn atoms, by the substrate"], "slab": "The slab was cut from the bulk crystal, with two sheets of tetrahedra. Its lowest layers are held at the bulk's places, and their cut bonds are capped with H. Its top was annealed with the learned potential PET-MAD-S 1.6, and r²SCAN+rVV10 then chose among several forms. Its cell has 104 atoms.", "method": "Plane-wave PAW DFT, with a dipole correction, a 2×2 k-mesh and 0.03 eV of Gaussian smearing, from which the energies are extrapolated to none. r²SCAN+rVV10 (cutoff 570 eV) chose the structures. PBEsol (510 eV) and rev-vdW-DF2 (510 eV) relaxed those again wherever they give a value, with no wider search. All are on r²SCAN+rVV10's lattice. HSE06+D3(BJ) (510 eV) gives single points on r²SCAN+rVV10's structures. In the DFT code each final energy had a search for lower electronic states with collinear spins, which doesn't try every magnetic order. There is no spin–orbit, zero-point or thermal term, and no vibrations were calculated. The free atom is in each method's lowest state, which needn't be the real atom's.", "search": "The learned potentials PET-MAD-S v1.6.0 and PET-OMat-S v1.0.0 (with D3) and a third one relaxed 490 random, grown and altered starts, and any that split or came within 4.3 Å of its periodic image was dropped. r²SCAN+rVV10 at 450 eV on a 1×1 k-mesh shifted off Γ began to relax 20 of their low structures, and went on with 8, of which 4 had the full settings. A potential also chose some of the relaxations' steps, but every structure here ends on DFT's own forces (at most 0.06 eV/Å, or 0.08 in the other relaxed methods).", "definitions": "A cluster is heaped if an atom sits on top of others, or stands over 1.2 Å above one and clearly further from the slab, so an upright one counts. Any other is called flat, and can be tilted, puckered or even three-dimensional. Either may be a saddle. One under which a bond of the slab has parted counts apart, as reacted. Reactions, alloying and defects weren't searched for. But for their difference, the energies are of the lower of flat and heaped, and a positive binding is a gain.", "known_errors": "This method missed our own marks against measurements. In r²SCAN+rVV10, dimers' binding on metals had a median error of 47% (0.09 eV; always guessing the measured median gives 34%), too strong in 6 of 14, with the right sign in 10 of 11 changes over 0.1 eV. Lone atoms' binding, nearly all on metals, had a median error of 26% (0.53 eV; always guessing the measured median gives 15%), too strong in 21 of 26, with the right sign in 48 of 62 changes over 0.1 eV. Whether the flat cluster of six is the lower gave the observed wetting in 50 of 59 pairs, and wrongly said 'wets' in 9 and 'does not wet' in 0, while guessing that metals alone are wetted gets 50. No nitride, silica or passivated face was among these. A search of twice the effort from another seed, on 25 random pairs of this sort, ended over 0.1 eV lower for 8 of 129 structures and as much higher for 1 (by at most 1.2 eV, or 11% of that one's binding against free atoms). It found 6 forms that the first hadn't, and missed 3. With a denser mesh (and a metal one layer thicker) or a wider sheet, the binding per atom of 12 clusters of four against free atoms moved by at most 0.09 eV (2%). Heaped less flat moved by at most 0.11 eV (10% of its mean size), but for one case whose new search missed the lowest heap, by 2.0 eV.", "doubts": ["Some of these results are doubtful; see the notes after them."], "note": "Its flat form's atoms differ in height by 1.1 Å, so that form isn't a level layer.", "energies_eV": {"heaped less flat, for the whole cluster (positive if flat is lower)": {"r²SCAN+rVV10": -0.38, "PBEsol": -0.47, "rev-vdW-DF2": -0.32, "HSE06+D3(BJ)": -0.38}, "binding per atom, against lone adatoms": {"r²SCAN+rVV10": 0.31, "PBEsol": 0.38, "rev-vdW-DF2": 0.13, "HSE06+D3(BJ)": 0.1}, "binding of the last atom, against a lone adatom": {"r²SCAN+rVV10": 0.32, "PBEsol": 0.46, "rev-vdW-DF2": 0.15}, "energy per atom over the bulk metal": {"r²SCAN+rVV10": 1.24, "PBEsol": 1.17, "rev-vdW-DF2": 0.86}, "binding per atom, against free atoms": {"r²SCAN+rVV10": 0.44, "PBEsol": 0.41, "rev-vdW-DF2": 0.24, "HSE06+D3(BJ)": 0.34}, "binding against two clusters, of 4 and 2 atoms": {"r²SCAN+rVV10": 0.58, "PBEsol": 0.68, "rev-vdW-DF2": 0.27, "HSE06+D3(BJ)": 0.2}, "binding against two clusters, of 3 and 3 atoms": {"r²SCAN+rVV10": 1.07, "PBEsol": 1.22, "rev-vdW-DF2": 0.6}}, "agreement_on_the_sign": {"heaped less flat, for the whole cluster (positive if flat is lower)": "all 4 methods agree", "binding per atom, against lone adatoms": "all 4 methods agree"}, "structures_in_r²SCAN+rVV10": {"surface_cell_ang": [[12.86, 0.0], [-2.05, 12.69]], "flat": {"shape": "three-dimensional", "raised_atoms": 0, "distances_between_neighbours_ang": [2.55, 2.56, 2.56, 2.57, 2.59, 2.59, 2.82, 2.9, 3.01], "each_atom's_nearest_in_the_slab_ang": ["F 3.26", "F 3.17", "F 3.30", "O 3.35", "F 3.35", "O 3.35"], "heights_over_the_clean_slab's_highest_atom_but_H_ang": [2.31, 1.65, 2.66, 1.64, 2.31, 1.52], "largest_move_of_a_slab_atom_but_H_ang": 0.04, "bader_charge_e": 0.15, "atoms'_Hirshfeld_moments_muB": [0.0, 0.0, 0.0, 0.0, 0.0, 0.0], "moment_of_the_cell_muB": 0.0, "highest_filled_and_lowest_empty_level_on_the_mesh_from_the_vacuum_eV": [-4.9, -3.18], "binding_within_the_cluster_lifted_off_and_frozen_eV": 1.73, "binding_of_that_frozen_cluster_to_the_slab_eV": 0.56, "distance_to_its_periodic_image_ang": 8.3, "atoms_from_its_middle_ang": ["Zn -0.61 1.57 0.30", "Zn -1.08 -1.34 -0.36", "Zn 1.45 -0.33 0.64", "Zn -2.85 0.53 -0.38", "Zn 1.91 2.16 0.29", "Zn 1.18 -2.59 -0.49"], "nearest_slab_atoms_ang": ["F 0.59 0.34 -2.47", "O 0.28 -3.93 -3.43", "F 0.44 4.09 -2.02", "O -3.45 -0.74 -3.42", "F 4.18 0.89 -2.02", "O 1.41 -1.58 -4.00", "F -3.16 3.53 -2.47"]}, "heaped": {"shape": "three-dimensional", "raised_atoms": 1, "distances_between_neighbours_ang": [2.48, 2.63, 2.65, 2.71, 2.72, 2.75, 2.75, 2.75, 2.75, 2.8, 2.81], "each_atom's_nearest_in_the_slab_ang": ["F 3.21", "F 4.44", "F 3.51", "F 3.71", "F 3.68", "O 3.47"], "heights_over_the_clean_slab's_highest_atom_but_H_ang": [1.45, 3.31, 1.44, 3.1, 3.07, 1.39], "largest_move_of_a_slab_atom_but_H_ang": 0.09, "bader_charge_e": 0.13, "atoms'_Hirshfeld_moments_muB": [0.0, 0.0, 0.0, 0.0, 0.0, 0.0], "moment_of_the_cell_muB": 0.0, "highest_filled_and_lowest_empty_level_on_the_mesh_from_the_vacuum_eV": [-5.18, -2.97], "binding_within_the_cluster_lifted_off_and_frozen_eV": 2.17, "binding_of_that_frozen_cluster_to_the_slab_eV": 0.49, "distance_to_its_periodic_image_ang": 8.6, "atoms_from_its_middle_ang": ["Zn 0.57 0.66 -0.84", "Zn -0.50 -0.58 1.02", "Zn -2.17 0.53 -0.86", "Zn -0.96 2.17 0.81", "Zn 2.29 -0.69 0.77", "Zn 0.78 -2.08 -0.90"], "nearest_slab_atoms_ang": ["F 3.03 -0.07 -2.78", "F -0.76 3.11 -2.78", "O -1.05 -1.19 -3.71", "O 0.07 1.16 -4.28", "F -2.55 -2.72 -2.29"]}}, "states_in_HSE06+D3(BJ)": {"flat": {"moment_of_the_cell_muB": 0.0, "highest_filled_and_lowest_empty_level_on_the_mesh_from_the_vacuum_eV": [-4.87, -2.87]}, "heaped": {"moment_of_the_cell_muB": 0.0, "highest_filled_and_lowest_empty_level_on_the_mesh_from_the_vacuum_eV": [-5.14, -2.68]}, "clean slab": {"band_edges_from_the_vacuum_on_a_2x2_mesh_through_Gamma_eV": [-10.29, -2.06]}, "D3's_part_of_heaped_less_flat_which_can_jump_with_coordination_eV": 0.04}, "lone_adatom": {"binding_against_the_free_atom_eV": {"r²SCAN+rVV10": 0.14, "PBEsol": 0.03, "rev-vdW-DF2": 0.11, "HSE06+D3(BJ)": 0.24}, "in_r²SCAN+rVV10": {"each_atom's_nearest_in_the_slab_ang": ["F 3.54"], "heights_over_the_clean_slab's_highest_atom_but_H_ang": [1.25], "largest_move_of_a_slab_atom_but_H_ang": 0.02, "bader_charge_e": 0.05, "atoms'_Hirshfeld_moments_muB": [0.0], "moment_of_the_cell_muB": 0.0, "highest_filled_and_lowest_empty_level_on_the_mesh_from_the_vacuum_eV": [-6.4, -2.27]}}, "free_atom's_unpaired_electrons": {"r²SCAN+rVV10": 0.0, "PBEsol": 0.0, "rev-vdW-DF2": 0.0, "HSE06+D3(BJ)": 0.0}, "bulk_metal_cohesive_energy_eV": {"r²SCAN+rVV10": 1.69, "PBEsol": 1.58, "rev-vdW-DF2": 1.1}, "clean_slab_in_r²SCAN+rVV10": {"band_edges_from_the_vacuum_on_a_2x2_mesh_through_Gamma_eV": [-9.39, -2.32]}, "other_runs": "Those of the lone adatom, the clean slab and the other references are in this pair's record of two atoms, and each smaller cluster's in its own.", "notes_on_the_results": {"doubts": ["With 5 and 6 Zn a learned potential gave a lower structure that came too near its periodic image, such as an endless chain, so a larger cell may hold a lower and longer shape."]}, "run_times": ["relaxations with a learned potential, and not DFT, 5 runs (110 atoms): 1 to 32 s each on one shared H100.", "search for a cluster's structures on the learned potential PET-MAD-S v1.6.0 (110 atoms): 683 s on 8 vCPUs (AMD EPYC).", "search for a cluster's structures on the learned potential PET-OMat-S v1.0.0 (110 atoms): 705 s on 8 vCPUs (AMD EPYC).", "r²SCAN+rVV10 points of a first look at a cluster, in the DFT code, 9 runs (110 atoms): 104 to 152 s each on 8 vCPUs (AMD EPYC, AMD EPYC 9755).", "r²SCAN+rVV10 points of a first look at a cluster (first steps chosen on PET-MAD-S v1.6.0, corrected to them), in the DFT code, 6 runs (110 atoms): 119 to 273 s each on 8 vCPUs (AMD EPYC, AMD EPYC 9755).", "r²SCAN+rVV10 points of a first look at a cluster (first steps chosen on PET-OMat-S v1.0.0, corrected to them), in the DFT code, 5 runs (110 atoms): 116 to 179 s each on 8 vCPUs (AMD EPYC, AMD EPYC 9755).", "r²SCAN+rVV10 points that relax a cluster, in the DFT code, 8 runs (110 atoms): 85 to 365 s each on 8 vCPUs (AMD EPYC, Intel Xeon).", "r²SCAN+rVV10 points that relax a cluster, with the search for lower states, in the DFT code, 4 runs (110 atoms): 296 to 544 s each on 16 vCPUs (AMD EPYC, Intel Xeon).", "PBEsol points that relax a cluster, with the search for lower states, in the DFT code, 2 runs (110 atoms): 121 to 133 s each on 16 vCPUs (AMD EPYC).", "rev-vdW-DF2 points that relax a cluster, with the search for lower states, in the DFT code, 2 runs (110 atoms): 197 to 342 s each on 16 vCPUs (AMD EPYC, Intel Xeon).", "HSE06+D3(BJ) single point of a cluster on its slab, with the search for lower states, in the DFT code, 2 runs (110 atoms): 607 to 1,389 s each on 32 vCPUs (AMD EPYC, Intel Xeon).", "r²SCAN+rVV10 single points of a cluster lifted off its slab, with the search for lower states, in the DFT code, 2 runs (6 atoms): 167 to 437 s each on 8 vCPUs (Intel Xeon)."]}